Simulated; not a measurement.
{"material": "amorphous Si₅₀La₄₀Y₁₀ oxynitride with 21% N", "family": "silicate, aluminate and oxynitride glasses", "design": {"Al": 0, "Mg": 0, "Sr": 0, "La": 40, "Y": 10, "Sc": 0, "Ta": 0, "Ti": 0, "nitrogen": 21}, "nominal_atomic_percent": {"Si": 19.35, "La": 15.48, "Y": 3.87, "O": 48.42, "N": 12.87}, "method": "One small cell of this glass, which a learned potential quenched from the melt. r²SCAN in the DFT code relaxed the atoms without spin, in a cell whose volume the potential had set, and HSE06 was run on the result. A gap lies between a cell's highest filled and lowest empty levels at Γ, so tail and defect states count. The formation energy is from the elements' crystals and O₂ and N₂ molecules, with no correction. The quench is many orders of magnitude faster than any real melt's, and the glass has no hydrogen or pores, so a deposited film may be denser or lighter. This composition may crystallise, unmix or lose nitrogen when it is really melted.", "check_against_measurements": "None of these values has been checked against measurements.", "atoms_in_the_cell": {"La": 12, "N": 11, "O": 38, "Si": 16, "Y": 3}, "shows_crystalline_order": false, "formation_energy_ev_per_atom": -2.913, "r2scan_gap_ev": 3.389, "hse06_gap_ev": 4.454, "relaxation": {"converged": true, "steps": 8, "energy_change_ev": -0.122, "largest_force_left_ev_per_angstrom": 0.03}, "structure_from_the_learned_potential": {"cubic_cell_side_angstrom": 10.448, "positions_angstrom": {"La": [[8.902, 2.632, 7.863], [7.412, 8.763, 5.234], [9.228, 3.573, 3.585], [3.308, 10.125, 7.896], [2.065, 8.486, 1.016], [9.85, 9.399, 8.768], [0.737, 5.737, 9.163], [5.13, 1.919, 2.336], [8.264, 0.135, 1.706], [4.815, 3.601, 7.985], [6.054, 7.841, 9.235], [2.222, 4.706, 2.441]], "N": [[4.994, 8.206, 4.084], [8.219, 6.227, 5.815], [0.284, 9.727, 2.12], [0.478, 3.096, 9.604], [7.748, 3.336, 5.727], [3.212, 3.89, 5.794], [8.602, 8.001, 2.517], [5.185, 2.03, 5.088], [7.558, 6.252, 0.569], [2.964, 4.343, 9.402], [8.831, 5.444, 8.499]], "O": [[1.326, 5.518, 6.896], [10.137, 7.455, 0.132], [8.003, 8.851, 0.047], [2.278, 6.196, 0.666], [2.419, 2.502, 0.984], [6.277, 4.956, 9.078], [3.468, 6.541, 5.551], [0.319, 1.55, 4.377], [2.983, 2.431, 3.551], [8.296, 0.705, 9.272], [7.201, 4.997, 3.7], [2.67, 8.847, 5.829], [0.934, 4.699, 4.461], [6.079, 10.216, 2.725], [2.529, 1.285, 5.891], [1.723, 9.296, 9.324], [6.42, 1.376, 0.504], [7.356, 2.025, 3.415], [3.011, 1.815, 8.848], [5.07, 8.462, 6.786], [9.88, 8.716, 4.725], [5.612, 10.174, 9.035], [8.415, 3.66, 10.36], [4.373, 5.037, 3.579], [9.839, 2.039, 1.59], [3.484, 10.162, 2.428], [6.483, 2.143, 8.338], [0.129, 0.584, 7.041], [4.601, 5.116, 1.021], [10.404, 4.473, 1.553], [0.981, 7.33, 3.171], [0.647, 3.005, 6.458], [3.98, 6.867, 9.324], [7.864, 8.082, 7.671], [10.247, 7.448, 7.402], [4.86, 8.127, 1.429], [5.653, 5.112, 5.947], [7.496, 0.569, 5.696]], "Si": [[8.645, 7.536, 0.869], [3.568, 2.322, 5.072], [6.654, 0.929, 9.401], [4.111, 8.102, 5.524], [7.737, 5.106, 9.774], [4.221, 5.155, 5.159], [0.855, 1.433, 5.899], [8.739, 6.695, 7.333], [2.192, 2.861, 9.817], [9.942, 3.288, 0.515], [10.163, 8.44, 3.109], [7.235, 4.95, 5.355], [3.626, 5.618, 10.283], [6.888, 1.944, 5.054], [1.519, 4.282, 5.924], [4.817, 9.178, 2.696]], "Y": [[1.434, 1.091, 2.506], [1.038, 7.332, 5.487], [5.944, 6.263, 2.345]]}}, "structure_relaxed_by_dft": {"cubic_cell_side_angstrom": 10.448, "positions_angstrom": {"La": [[8.872, 2.631, 7.867], [7.376, 8.761, 5.242], [9.2, 3.624, 3.563], [3.306, 10.15, 7.873], [2.056, 8.5, 1.02], [9.838, 9.37, 8.775], [0.765, 5.749, 9.149], [5.101, 1.886, 2.345], [8.246, 0.15, 1.702], [4.811, 3.635, 7.981], [6.051, 7.863, 9.254], [2.243, 4.711, 2.441]], "N": [[5.002, 8.182, 4.078], [8.245, 6.199, 5.808], [0.274, 9.72, 2.129], [0.487, 3.078, 9.605], [7.716, 3.331, 5.745], [3.213, 3.888, 5.786], [8.591, 7.997, 2.51], [5.18, 2.004, 5.05], [7.561, 6.275, 0.534], [2.969, 4.33, 9.427], [8.866, 5.402, 8.498]], "O": [[1.35, 5.538, 6.883], [10.142, 7.468, 0.11], [8.019, 8.866, 0.048], [2.295, 6.209, 0.678], [2.429, 2.469, 0.983], [6.307, 4.922, 9.087], [3.471, 6.543, 5.591], [0.283, 1.587, 4.398], [2.985, 2.43, 3.541], [8.265, 0.701, 9.266], [7.182, 5.003, 3.709], [2.669, 8.857, 5.778], [0.919, 4.711, 4.465], [6.116, 10.192, 2.764], [2.519, 1.285, 5.862], [1.749, 9.3, 9.298], [6.377, 1.387, 0.487], [7.37, 2.016, 3.436], [3.014, 1.811, 8.84], [5.064, 8.479, 6.77], [9.873, 8.727, 4.724], [5.575, 10.178, 9.04], [8.423, 3.647, 10.391], [4.352, 5.096, 3.584], [9.839, 2.045, 1.61], [3.516, 10.151, 2.423], [6.449, 2.127, 8.312], [0.151, 0.59, 7.041], [4.602, 5.11, 1.039], [10.423, 4.478, 1.542], [0.963, 7.327, 3.181], [0.66, 3.03, 6.49], [4.006, 6.83, 9.308], [7.862, 8.024, 7.696], [10.244, 7.435, 7.397], [4.923, 8.134, 1.412], [5.648, 5.121, 5.947], [7.496, 0.575, 5.718]], "Si": [[8.654, 7.547, 0.862], [3.571, 2.325, 5.06], [6.619, 0.931, 9.39], [4.107, 8.1, 5.516], [7.766, 5.095, 9.777], [4.218, 5.169, 5.165], [0.848, 1.471, 5.908], [8.748, 6.655, 7.334], [2.202, 2.845, 9.822], [9.959, 3.282, 0.518], [10.14, 8.43, 3.116], [7.233, 4.943, 5.364], [3.634, 5.618, 10.293], [6.892, 1.934, 5.065], [1.523, 4.3, 5.922], [4.845, 9.167, 2.691]], "Y": [[1.402, 1.092, 2.532], [1.028, 7.343, 5.473], [5.95, 6.28, 2.335]]}}, "run_times": ["a learned potential's quench at 7 K/ps in LAMMPS, 4 melts to a run, 4 runs (398 to 403 atoms): 3,228 to 4,548 s each on 4 vCPUs (AMD EPYC).", "a learned potential's quench of 6 small cells in LAMMPS (80 atoms): 207 s on 4 vCPUs (AMD EPYC).", "r²SCAN relaxation, 6 runs (78 to 80 atoms): 30 to 134 s each on 16 vCPUs (AMD EPYC, Intel Xeon).", "r²SCAN single point, 6 runs (78 to 80 atoms): 6 to 15 s each on 16 vCPUs (AMD EPYC, Intel Xeon).", "HSE06 single point, 6 runs (78 to 80 atoms): 16 to 39 s each on 16 vCPUs (AMD EPYC, Intel Xeon)."]}